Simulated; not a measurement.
{"title": "F dissolved in Al₃Sc, between its sites and at its vacancies", "series": ["F in intermetallic compounds, at vacancies", "F in intermetallic compounds, between the sites", "Light impurities in Al₃Sc, at Al vacancies", "Light impurities in Al₃Sc, at Sc vacancies", "Light impurities in Al₃Sc, between the sites"], "method": "Plane-wave PAW DFT in VASP 6.6.1, in a neutral periodic cell of the ideal crystal, of fixed size, with no spin–orbit coupling. The supercells have no spin, though PBEsol tested the guest's main structures for a moment. The learned potentials PET-OMat-S 1.0 and PET-MAD-S 1.6 proposed structures and shaped the optimiser's steps, and give none of the values. r²SCAN relaxed them with quicker settings: a coarse 2×2×2 k-mesh, a smearing of 0.2 eV, a cutoff of 400 eV, and softer PAW datasets, some with fewer semicore shells. Those also gave the guest's force constants, by central differences with the host held still. Its final energies are single points at 500 eV, with the recommended or harder datasets, on a 5×5×5 mesh in the coarse mesh's density (Harris's energy), extrapolated from a smearing of 0.1 eV to none. For those each structure was given any symmetry that it had within 0.1 Å, and stretched to those datasets' lattice, which was relaxed at 800 eV. r²SCAN+rVV10, PBEsol and RPBE gave single points at those structures on the coarse mesh, stretched to each one's own lattice (for r²SCAN+rVV10 only to first order, by the pressure), and take r²SCAN's correction for the mesh and its force constants. Each relaxed its own gases and elements.", "search": "Each potential relaxed the guest from starts all over the crystal and within 2.8 Å of each vacancy, and shook the lowest forms. Forms with a neighbour of another element in the vacancy, and the guest at that neighbour's site, were also sought. r²SCAN screened the unlike low ones by single points, and relaxed the likeliest. A lower form can be missed, and the guest meets no other defect or guest. Twenty random cases were searched again, harder and from another seed but with the same potentials. They gave no lower interstitial, and one trap that was 0.04 eV lower. ", "definitions": "A solution energy is that of putting one guest atom in the crystal, in the lowest form found, and is positive where that costs energy. It's static unless it has the zero-point energies, of the guest and the gas alone. At a vacancy the guest may take the empty site or lie beside it, and the removed atom joins its own pure element (face-centred cubic Al; hexagonal close-packed Sc), so those energies are lower in a crystal that is poor in that element, and the sites are not for one equilibrium. A binding energy is that gained when an interstitial guest meets a vacancy that is already there. A solubility is the guests per host atom in equilibrium with 1 bar of each named gas, for an ideal gas and guests that don't meet. Above about −2 it only says how far the guest's activity must fall for the solution to be dilute, and any compound that the guest forms with the host would cap it. Values at a temperature count the guest's own harmonic vibrations and its equivalent places, but not the host's vibrations, expansion, melting or changes of phase, which can be worth a decade or two. A relaxation volume is the defect's swelling of the crystal at a fixed shape: the rise in the cell's pressure times its volume, over the bulk modulus for an even scaling of the perfect crystal. A free crystal's can differ much where the crystal is anisotropic or its atoms shift under pressure, and a small one even in sign. The strain energy is roughly what the even swelling would release, and hasn't been taken off.", "known_errors": "We found no sound measurement for this sort of guest and host, so these values are unchecked. In tests, a still finer mesh moved solution and binding energies by up to 0.07 eV (6%) in eight cases, harder datasets at 600 eV by up to 0.04 eV (1%) in six, and a self-consistent density moved five solution energies by up to 0.03 eV (1%). Seventeen metals' vacancies were within 3% of a second program's. The fine mesh's own correction can be 0.6 eV (20 to 60%), so the other methods, which borrow it, aren't wholly independent. The cell's size wasn't tested. Relaxation volumes come from the coarse mesh, and were up to 12% off for five interstitials, and probably about 20% for copper's vacancy, though one doubtful test gave 50%.", "host": {"name": "Al₃Sc", "structure": "Cu₃Au type", "space_group": "Pm-3m (221)", "r²SCAN lattice constants, Å": [4.087, 4.087, 4.087], "r²SCAN bulk modulus, under a uniform stretch with no relaxation, GPa": 92, "supercell": "108 sites, about 12 Å or more from their images", "formation energy, eV per atom": {"r²SCAN": -0.49, "r²SCAN+rVV10": -0.49, "PBEsol": -0.47, "RPBE": -0.44}, "r²SCAN mean Bader charges, e": {"Al": -0.42, "Sc": 1.25}}, "forms": {"as an interstitial": {"solution energy, eV": {"from F₂ gas": {"static": {"r²SCAN": -2.1, "r²SCAN+rVV10": -2.16, "PBEsol": -1.9, "RPBE": -1.61}, "with zero-point energies": {"r²SCAN": -2.08, "r²SCAN+rVV10": -2.15, "PBEsol": -1.88, "RPBE": -1.59}}, "from HF, leaving H₂": {"static": {"r²SCAN": 0.73, "r²SCAN+rVV10": 0.66, "PBEsol": 0.9, "RPBE": 1.08}, "with zero-point energies": {"r²SCAN": 0.66, "r²SCAN+rVV10": 0.59, "PBEsol": 0.84, "RPBE": 1.03}}}, "agreement": "r²SCAN, r²SCAN+rVV10, PBEsol and RPBE put the static solution energy from F₂ gas from -2.16 to -1.61 eV, a spread of 26% of r²SCAN's value.", "log₁₀ of the solubility in this form": {"under F₂": {"100 °C": {"r²SCAN": 24.3, "r²SCAN+rVV10": 25.2, "PBEsol": 21.6, "RPBE": 17.7}, "400 °C": {"r²SCAN": 11.9, "r²SCAN+rVV10": 12.4, "PBEsol": 10.3, "RPBE": 8.2}, "800 °C": {"r²SCAN": 6.3, "r²SCAN+rVV10": 6.6, "PBEsol": 5.3, "RPBE": 3.9}}, "under HF and H₂": {"100 °C": {"r²SCAN": -13.1, "r²SCAN+rVV10": -12.2, "PBEsol": -15.6, "RPBE": -18.1}, "400 °C": {"r²SCAN": -9.0, "r²SCAN+rVV10": -8.5, "PBEsol": -10.4, "RPBE": -11.8}, "800 °C": {"r²SCAN": -6.9, "r²SCAN+rVV10": -6.6, "PBEsol": -7.8, "RPBE": -8.7}}}, "r²SCAN's lowest form": {"form": "The guest lies 1.69 Å from the nearest site, which is one of Al.", "guest's nearest atoms' distances, Å": {"Al": [1.94, 1.94, 1.94], "Sc": [2.21]}, "guest's Bader charge, e": -1.1, "guest's Bader volume, Å³": 10.4, "quanta of the guest's vibrations, meV": [33, 33, 37], "relaxation volume, Å³": 12.5, "strain energy of the fixed cell, eV": 0.02, "atoms around the guest (x y z from it, Å)": "Al 0.94 -1.41 -0.94; Al -1.41 0.94 -0.94; Al 0.94 0.94 1.41; Sc -1.28 -1.28 1.28; Al 0.83 0.83 -2.91; Al 2.91 0.83 -0.83; Al 0.83 2.91 -0.83; Sc -1.21 -1.21 -2.96; Sc 2.96 -1.21 1.21; Sc -1.21 2.96 1.21"}, "other low forms": [{"static energy over that form, eV": {"r²SCAN": 0.1, "r²SCAN+rVV10": 0.1, "PBEsol": 0.15, "RPBE": 0.12}, "in r²SCAN": {"form": "The guest lies 1.48 Å from the nearest site, which is one of Al.", "guest's nearest atoms' distances, Å": {"Al": [1.82, 1.82]}, "guest's Bader charge, e": -1.07, "guest's Bader volume, Å³": 10.4, "quanta of the guest's vibrations, meV": [21, 25, 58], "relaxation volume, Å³": 13.0, "strain energy of the fixed cell, eV": 0.03, "atoms around the guest (x y z from it, Å)": "Al 0.00 1.48 -1.07; Al 0.00 -1.07 1.48; Sc -2.09 -0.81 -0.81; Sc 2.09 -0.81 -0.81; Al -2.17 1.29 1.29; Al 2.17 1.29 1.29; Al 0.00 -2.90 -0.82; Al 0.00 -0.82 -2.90; Al 0.00 3.24 1.21; Al 0.00 1.21 3.24"}}]}, "at the Al vacancy": {"lone vacancy's formation energy, eV": {"r²SCAN": 1.53, "r²SCAN+rVV10": 1.59, "PBEsol": 1.6, "RPBE": 1.36}, "solution energy, with the making of the vacancy, eV": {"from F₂ gas": {"static": {"r²SCAN": -1.77, "r²SCAN+rVV10": -1.79, "PBEsol": -1.48, "RPBE": -1.42}, "with zero-point energies": {"r²SCAN": -1.76, "r²SCAN+rVV10": -1.78, "PBEsol": -1.47, "RPBE": -1.4}}, "from HF, leaving H₂": {"static": {"r²SCAN": 1.05, "r²SCAN+rVV10": 1.03, "PBEsol": 1.32, "RPBE": 1.28}, "with zero-point energies": {"r²SCAN": 0.98, "r²SCAN+rVV10": 0.96, "PBEsol": 1.25, "RPBE": 1.22}}}, "binding energy, eV": {"static": {"r²SCAN": 1.21, "r²SCAN+rVV10": 1.22, "PBEsol": 1.18, "RPBE": 1.17}, "with zero-point energies": {"r²SCAN": 1.21, "r²SCAN+rVV10": 1.23, "PBEsol": 1.18, "RPBE": 1.17}}, "agreement": "r²SCAN, r²SCAN+rVV10, PBEsol and RPBE put the static binding energy from 1.17 to 1.22 eV, a spread of 4% of r²SCAN's value.", "log₁₀ of the vacancies per host atom that would trap half of the guests": {"100 °C": {"r²SCAN": -17.0, "r²SCAN+rVV10": -17.2, "PBEsol": -16.7, "RPBE": -16.5}, "400 °C": {"r²SCAN": -9.6, "r²SCAN+rVV10": -9.8, "PBEsol": -9.5, "RPBE": -9.4}, "800 °C": {"r²SCAN": -6.2, "r²SCAN+rVV10": -6.3, "PBEsol": -6.1, "RPBE": -6.0}}, "in r²SCAN": {"form": "The guest lies 1.28 Å from the nearest site, which is one of Al. Site with no atom of its own within 0.7 Å: Al (1.3 Å from the guest).", "guest's nearest atoms' distances, Å": {"Al": [1.82], "Sc": [2.32, 2.32]}, "guest's Bader charge, e": -0.97, "guest's Bader volume, Å³": 12.0, "quanta of the guest's vibrations, meV": [25, 26, 47], "relaxation volume, Å³": 4.3, "strain energy of the fixed cell, eV": 0.0, "atoms around the guest (x y z from it, Å)": "Al 0.00 -1.03 -1.50; Sc -2.02 -0.93 0.66; Sc 2.02 -0.93 0.66; Al -2.14 1.15 -1.44; Al 2.14 1.15 -1.44; Al 0.00 -0.99 2.77; Al 0.00 -3.03 0.68; Al 0.00 3.10 -1.38"}}, "at the Sc vacancy": {"lone vacancy's formation energy, eV": {"r²SCAN": 2.48, "r²SCAN+rVV10": 2.55, "PBEsol": 2.49, "RPBE": 2.18}, "solution energy, with the making of the vacancy, eV": {"from F₂ gas": {"static": {"r²SCAN": -0.54, "r²SCAN+rVV10": -0.54, "PBEsol": -0.33, "RPBE": -0.34}, "with zero-point energies": {"r²SCAN": -0.52, "r²SCAN+rVV10": -0.53, "PBEsol": -0.31, "RPBE": -0.32}}, "from HF, leaving H₂": {"static": {"r²SCAN": 2.28, "r²SCAN+rVV10": 2.28, "PBEsol": 2.47, "RPBE": 2.36}, "with zero-point energies": {"r²SCAN": 2.22, "r²SCAN+rVV10": 2.21, "PBEsol": 2.4, "RPBE": 2.3}}}, "binding energy, eV": {"static": {"r²SCAN": 0.93, "r²SCAN+rVV10": 0.93, "PBEsol": 0.92, "RPBE": 0.9}, "with zero-point energies": {"r²SCAN": 0.93, "r²SCAN+rVV10": 0.93, "PBEsol": 0.92, "RPBE": 0.9}}, "agreement": "r²SCAN, r²SCAN+rVV10, PBEsol and RPBE put the static binding energy from 0.90 to 0.93 eV, a spread of 3% of r²SCAN's value.", "log₁₀ of the vacancies per host atom that would trap half of the guests": {"100 °C": {"r²SCAN": -13.1, "r²SCAN+rVV10": -13.2, "PBEsol": -13.1, "RPBE": -12.8}, "400 °C": {"r²SCAN": -7.5, "r²SCAN+rVV10": -7.5, "PBEsol": -7.5, "RPBE": -7.3}, "800 °C": {"r²SCAN": -4.8, "r²SCAN+rVV10": -4.8, "PBEsol": -4.8, "RPBE": -4.7}}, "in r²SCAN": {"form": "The guest lies 1.61 Å from the nearest site, which is one of Sc. Site with no atom of its own within 0.7 Å: Sc (1.6 Å from the guest).", "guest's nearest atoms' distances, Å": {"Al": [1.92, 1.92, 1.92]}, "guest's Bader charge, e": -1.07, "guest's Bader volume, Å³": 11.9, "quanta of the guest's vibrations, meV": [27, 37, 37], "relaxation volume, Å³": 1.4, "strain energy of the fixed cell, eV": 0.0, "atoms around the guest (x y z from it, Å)": "Al 1.12 -1.12 -1.08; Al 1.12 1.08 1.12; Al -1.08 -1.12 1.12; Al 1.09 2.93 -0.93; Al -2.93 -1.09 -0.93; Al -2.93 0.93 1.09; Al -0.93 2.93 1.09; Al 1.09 0.93 -2.93; Al -0.93 -1.09 -2.93; Al 1.08 -3.12 1.08; Al 3.12 -1.08 1.08; Al 1.08 -1.08 3.12; Sc 3.22 0.95 -0.95; Sc -0.95 -3.22 -0.95; Sc -0.95 0.95 3.22"}}}, "run_times": ["a perfect crystal, relaxed in r²SCAN in VASP, 4 runs (1 to 4 atoms): 45 to 265 s each on 32 vCPUs (AMD EPYC).", "a perfect crystal, relaxed in PBEsol in VASP, 3 runs (1 to 4 atoms): 27 to 106 s each on 32 vCPUs (AMD EPYC).", "a perfect crystal, relaxed in RPBE in VASP, 3 runs (1 to 4 atoms): 27 to 97 s each on 32 vCPUs (AMD EPYC).", "a perfect crystal, relaxed in r²SCAN+rVV10 in VASP, 3 runs (1 to 4 atoms): 52 to 306 s each on 32 vCPUs (AMD EPYC).", "a reference gas, relaxed in r²SCAN in VASP, with its vibrations, 3 runs (2 atoms): 197 to 355 s each on 16 vCPUs (AMD EPYC, Intel Xeon).", "a reference gas, relaxed in PBEsol in VASP, with its vibrations, 3 runs (2 atoms): 142 to 195 s each on 16 vCPUs (AMD EPYC, Intel Xeon).", "a reference gas, relaxed in RPBE in VASP, with its vibrations, 3 runs (2 atoms): 90 to 153 s each on 16 vCPUs (AMD EPYC).", "a reference gas, relaxed in r²SCAN+rVV10 in VASP, with its vibrations, 3 runs (2 atoms): 550 to 829 s each on 16 vCPUs (AMD EPYC).", "single points in r²SCAN and r²SCAN+rVV10 in VASP, with Bader charges by critic2, and r²SCAN's levels on the fine mesh, 8 runs (107 to 109 atoms): 1,642 to 5,232 s each on 32 vCPUs (AMD EPYC, Intel Xeon).", "a PBEsol single point in VASP, on the coarse mesh, 8 runs (107 to 109 atoms): 322 to 495 s each on 16 vCPUs (AMD EPYC, Intel Xeon).", "a RPBE single point in VASP, on the coarse mesh, 8 runs (107 to 109 atoms): 304 to 884 s each on 16 vCPUs (AMD EPYC, Intel Xeon).", "a search for forms and paths with the learned potential PET-OMat-S 1.0, which only proposes structures (109 atoms): 553 s on 8 vCPUs (AMD EPYC).", "a search for forms and paths with the learned potential PET-MAD-S 1.6, which only proposes structures (109 atoms): 1,233 s on 8 vCPUs (AMD EPYC).", "the choice of the next runs, with any further paths from the learned potential PET-OMat-S 1.0, 3 runs: 2 to 3 s each on 4 vCPUs (AMD EPYC).", "a r²SCAN single point in VASP, to screen a proposed structure, 14 runs (107 to 109 atoms): 461 to 1,937 s each on 16 vCPUs (AMD EPYC).", "a r²SCAN relaxation in VASP, with the guest's force constants, 6 runs (108 to 109 atoms): 1,227 to 2,510 s each on 32 vCPUs (AMD EPYC, Intel Xeon).", "a r²SCAN search for a saddle in VASP, with the guest's force constants and a descent to its ends (109 atoms): 2,231 s on 32 vCPUs (AMD EPYC).", "PBEsol single points in VASP, with and without spin, 4 runs (108 to 109 atoms): 863 to 1,060 s each on 16 vCPUs (AMD EPYC).", "a search for single sites' forms with the learned potential PET-MAD-S 1.6, which only proposes structures, 2 runs (107 atoms): 406 to 412 s each on 4 vCPUs (AMD EPYC).", "a search for single sites' forms with the learned potential PET-OMat-S 1.0, which only proposes structures, 2 runs (107 atoms): 220 to 235 s each on 4 vCPUs (AMD EPYC).", "a r²SCAN relaxation in VASP, 2 runs (107 atoms): 782 to 857 s each on 32 vCPUs (AMD EPYC).", "a search for the guest's forms at a vacancy with the learned potential PET-OMat-S 1.0, which only proposes structures, 4 runs (108 atoms): 115 to 237 s each on 8 vCPUs (AMD EPYC).", "a search for the guest's forms at a vacancy with the learned potential PET-MAD-S 1.6, which only proposes structures, 2 runs (108 atoms): 253 to 371 s each on 8 vCPUs (AMD EPYC)."]}